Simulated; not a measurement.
{"formula": "Nb6AlTe", "space_group": "Pm-3", "property": "phonon spectrum", "method": {"name": "harmonic phonons by finite displacements in r²SCAN", "program": "The DFT code for the forces and phonopy 4.13 for the interpolation, with our own scripts for the force constants and sums", "known_error": "In our tests on crystals that r²SCAN makes metals without moments, the entropy at 298 K was typically 2% from the measured one and at worst 13% too low (13 crystals), the highest optical frequency at Γ, without any longitudinal shift, typically 4% and at worst 14% (14), and the zone's boundary wasn't tested."}, "notes": ["The force constants are from frozen waves at 5 distinct wavevectors, on a superlattice that is at least 14 Å across.", "The electrons are smeared by 0.15 eV, which weakens any anomaly that comes from the Fermi surface.", "The sums over the modes are given whether or not the crystal survives to each temperature, and leave out anharmonicity, thermal expansion and the electrons' part.", "The k-points can move a metal's low modes far: in our tests a denser mesh raised one by half in one metal, and made a large imaginary one real in another.", "An instability that the Fermi surface causes between the calculated wavevectors could be missed, as could a weak one to a uniform strain.", "The Debye temperature is that of a Debye spectrum with the same mean frequency, and can lie far from the usual one, which rests on the sound waves.", "The dispersion's lines are in the reciprocal axes of the conventional cell, and run from Γ up to the wave that doubles the primitive cell. A point with * is interpolated, which is least sure for the lowest branches, and can make a real mode imaginary.", "The values leave out spin–orbit coupling."], "values": {"has_imaginary_modes": false, "highest_frequency_cm-1": 294, "optical_frequencies_at_gamma_cm-1": [116, 116, 116, 127, 127, 127, 138, 138, 138, 161, 161, 161, 170, 170, 192, 199, 199, 199, 284, 284, 284], "frequencies_at_zone_boundary_cm-1": {"X": [59, 84, 85, 95, 134, 134, 136, 138, 139, 141, 152, 152, 154, 157, 173, 178, 195, 201, 205, 207, 214, 284, 288, 288], "M": [77, 109, 124, 125, 134, 135, 138, 140, 140, 150, 153, 158, 160, 160, 165, 188, 190, 204, 205, 211, 227, 285, 290, 290], "R": [116, 116, 126, 133, 133, 134, 134, 134, 149, 151, 151, 151, 160, 160, 160, 171, 171, 171, 217, 217, 217, 294, 294, 294]}, "dispersion_cm-1": {"(ζ, 0, 0)": {"ζ = 0": [0, 0, 0, 116, 116, 116, 127, 127, 127, 138, 138, 138, 161, 161, 161, 170, 170, 192, 199, 199, 199, 284, 284, 284], "ζ = 1/8*": [24, 28, 44, 111, 111, 120, 128, 129, 132, 140, 143, 146, 160, 160, 164, 173, 176, 194, 199, 199, 200, 284, 285, 285], "ζ = 1/4*": [47, 49, 86, 102, 105, 128, 130, 132, 134, 141, 151, 152, 157, 163, 170, 181, 188, 192, 200, 201, 203, 284, 286, 286], "ζ = 3/8*": [59, 68, 96, 96, 121, 132, 134, 135, 138, 140, 146, 153, 156, 171, 172, 178, 191, 201, 201, 205, 210, 284, 287, 288], "ζ = 1/2": [59, 84, 85, 95, 134, 134, 136, 138, 139, 141, 152, 152, 154, 157, 173, 178, 195, 201, 205, 207, 214, 284, 288, 288]}, "(ζ, ζ, 0)": {"ζ = 0": [0, 0, 0, 116, 116, 116, 127, 127, 127, 138, 138, 138, 161, 161, 161, 170, 170, 192, 199, 199, 199, 284, 284, 284], "ζ = 1/8*": [33, 36, 64, 109, 114, 118, 130, 132, 133, 144, 148, 150, 158, 162, 163, 177, 179, 195, 199, 200, 200, 285, 285, 285], "ζ = 1/4*": [66, 67, 102, 111, 120, 126, 132, 135, 144, 152, 154, 161, 164, 164, 167, 185, 189, 196, 200, 203, 209, 285, 287, 288], "ζ = 3/8*": [77, 100, 106, 125, 131, 133, 134, 138, 151, 152, 155, 157, 160, 167, 172, 182, 188, 201, 205, 209, 222, 285, 289, 290], "ζ = 1/2": [77, 109, 124, 125, 134, 135, 138, 140, 140, 150, 153, 158, 160, 160, 165, 188, 190, 204, 205, 211, 227, 285, 290, 290]}, "(ζ, ζ, ζ)": {"ζ = 0": [0, 0, 0, 116, 116, 116, 127, 127, 127, 138, 138, 138, 161, 161, 161, 170, 170, 192, 199, 199, 199, 284, 284, 284], "ζ = 1/8*": [42, 42, 77, 112, 114, 114, 132, 134, 134, 149, 149, 155, 160, 161, 161, 181, 181, 195, 200, 200, 200, 285, 286, 286], "ζ = 1/4": [82, 82, 110, 118, 118, 125, 145, 145, 150, 156, 156, 158, 167, 167, 171, 188, 188, 192, 205, 206, 206, 286, 288, 288], "ζ = 3/8*": [111, 111, 120, 120, 120, 126, 149, 149, 153, 153, 153, 158, 160, 160, 172, 179, 179, 183, 209, 215, 215, 290, 292, 292], "ζ = 1/2": [116, 116, 126, 133, 133, 134, 134, 134, 149, 151, 151, 151, 160, 160, 160, 171, 171, 171, 217, 217, 217, 294, 294, 294]}}, "density_of_states": {"bin_width_cm-1": 20, "percent_of_modes": [0, 0, 1, 3, 4, 8, 14, 20, 14, 11, 12, 0, 0, 0, 12]}, "mean_frequency_cm-1": 169, "mean_frequency_by_element_cm-1": {"Nb": 156, "Al": 273, "Te": 147}, "debye_temperature_of_the_mean_frequency_K": 325, "widest_gap_cm-1": 57, "branch_groups": [{"branches": 21, "range_cm-1": [0, 227], "kinetic_energy_percent": {"Nb": 84, "Te": 14}}, {"branches": 3, "range_cm-1": [284, 294], "kinetic_energy_percent": {"Al": 91}}], "zero_point_energy_meV_per_atom": 31.5, "vibrational_free_energy_meV_per_atom": {"50 K": 31, "100 K": 28, "200 K": 11, "298 K": -18, "600 K": -148, "1000 K": -380}, "vibrational_entropy_J_per_K_mol_atoms": {"50 K": 2.3, "100 K": 9.8, "200 K": 23.1, "298 K": 32.2, "600 K": 49.1, "1000 K": 61.7}, "isochoric_heat_capacity_J_per_K_mol_atoms": {"50 K": 6.1, "100 K": 15.6, "200 K": 21.9, "298 K": 23.5, "600 K": 24.6, "1000 K": 24.8}, "isochoric_specific_heat_at_298_K_J_per_g_K": 0.264, "mean_on_site_force_constant_N_per_m": {"Nb": 142, "Al": 122, "Te": 180}, "rms_displacement_along_one_axis_at_298_K_Å": {"Nb": 0.067, "Al": 0.075, "Te": 0.066}, "rms_displacement_along_one_axis_at_0_K_Å": {"Nb": 0.036, "Al": 0.05, "Te": 0.032}}, "structure": {"cell": {"a": 5.229}, "sites": [["Nb", "6f", 0.2459, 0, 0.5], ["Al", "1a", 0, 0, 0], ["Te", "1b", 0.5, 0.5, 0.5]], "relaxed_in": "r²SCAN", "starting_structure": "a guess, made by putting other elements into another crystal's structure, and relaxing or resizing it with learned potentials"}, "ground_state": {"method": "r²SCAN", "program": "dft", "energy_above_hull_meV_per_atom": 0, "magnetic_order": "none"}, "notes_on_the_results": {"notes": ["The zone's boundary is listed only where a wave doubles the cell. The softest mode there has 57% of its kinetic energy on Nb and 43% on Te, and moves the atoms mostly across the wavevector. Te moves furthest."]}, "run_times": {"this_property": ["r²SCAN single point (8 atoms, 1,024 k-points): 33 s on 4 vCPUs (Intel Xeon).", "r²SCAN single point, 19 runs: from 51 s (8 atoms, 1,024 k-points) to 7.8 min (32 atoms, 256 k-points) on 16 vCPUs (Intel Xeon), summing to 54 min.", "phonopy, phonon spectrum and thermal properties from given force constants (8 atoms): 2 s on 4 vCPUs (AMD EPYC).", "phonopy, phonon density of states from given force constants (8 atoms): 2 s on 4 vCPUs (AMD EPYC).", "phonopy, phonon dispersion from given force constants (8 atoms): 2 s on 4 vCPUs (AMD EPYC).", "Together these used 14 vCPU-hours."]}}